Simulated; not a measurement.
{"material": "P-4m2 InGaSb₂(112) [zincblende (110)] on R-3m Tl₂O(0001)", "family": "junctions of semiconductors and insulators", "design": {"substrate": "Tl2O", "film": "InGaSb2", "fit": 1}, "method": "One abrupt interface between two stoichiometric slabs in vacuum, at 0 K, with the film strained to the substrate. Indices are on the axes of each space group's standard setting. Each crystal was relaxed beforehand in r²SCAN+rVV10 in VASP. The learned potential PET-MAD ranked its faces and endings, and with D3 chose the arrangement, and but for magnetic metals and some other magnets set the film's thinning and inner displacements and each slab's far face, which DFT holds as they are. r²SCAN+rVV10 in our DFT code (PAW, 480 eV, dipole correction) relaxed up to 6 Å on each side of the interface, and the same atoms of each slab alone, for up to three pairs of endings. The values are those of the pair with the highest work of separation less the cost of its two cuts, which is the potential's less what the bare slabs gain in DFT. Band edges are those of the unstrained bulk crystals in HSE06, plus any spin–orbit shift from r²SCAN in VASP, lined up by the atoms' potentials in each slab's middle, and followed to the interface along any field there.", "check_against_measurements": {"summary": "The valence offsets were compared with published measurements on 103 pairs, whatever face was measured, and the conduction offsets on 40, many of them derived from measured gaps. They were 0.91 and 0.93 eV off (root mean square). Half of the valence offsets were within 0.38 eV, but 19 missed by over 1 eV, and the worst by 3.9 eV. Sorted afterwards, those with a face that is said to be made neutral by a partly filled plane, or with a warning of a field, did no better than predicting no change, and those with a gap of over 6 eV were about 1.2 eV off. The work and the dipole are unchecked. About a fifth of the library was added after this comparison: most of its magnets, ordered alloys and semimetals, every crystal of over 24 atoms, and those with Pr, Nd or a noble gas.", "properties": {"valence offset": {"bar": "missed, with a mean error in a change of 0.92 eV, against a bar of 0.35 and 1.76 for predicting no change", "least_change_taken_as_resolved": "0.95 eV"}, "conduction offset": {"bar": "missed, with a mean error in a change of 0.70 eV, against a bar of 0.35 and 1.42 for predicting no change", "least_change_taken_as_resolved": "0.95 eV"}}}, "known_limit": "Our DFT code often warns that a k-mesh, which is shifted off Γ, lacks the crystal's symmetry. For 107 bulk crystals with that warning, the HSE06 gaps were within 0.1 eV of VASP's. Its effect on the slabs is untested.", "warnings": ["InGaSb₂ is a small ordered cell, which stands for a crystal whose mixed atoms are usually disordered. Its gap and band edges may differ from a random one's by a few tenths of an eV.", "Nothing tests how far the two crystals would react in time, or whether this interface could be grown. Other faces, endings or oxygen contents can give very different values."], "caution": "Some of these results are doubtful; see the notes after them.", "substrate": {"formula": "Tl2O", "space_group": "R-3m", "lattice_lengths_A": [3.512, 3.512, 38.201], "face": "(0001)", "cells_in_the_ending": 1, "outer_planes_before_relaxing": "Tl, O at 1.5 Å", "on_the_relaxed_bare_face": "each element's outermost atom lies at a depth of 0.0 Å for Tl and 1.5 Å for O", "hse06_gap_eV": 0.96, "r2scan_rvv10_gap_without_spin_orbit_coupling_eV": 0.79, "spin_orbit_coupling_included": true, "bare_ionisation_energy_eV": 5.12, "bare_electron_affinity_eV": 4.15}, "film": {"formula": "InGaSb2", "space_group": "P-4m2", "lattice_lengths_A": [4.445, 4.445, 6.388], "face": "(112)", "cells_in_the_ending": 1, "outer_planes_before_relaxing": "InGaSb₂, InGaSb₂ at 2.3 Å", "on_the_relaxed_bare_face": "each element's outermost atom lies at a depth of 0.0 Å for Sb, 0.9 Å for In and 1.0 Å for Ga", "note": "The lattice lengths are the unstrained crystal's, and the bare levels the strained film's.", "hse06_gap_eV": 0.11, "r2scan_rvv10_gap_without_spin_orbit_coupling_eV": 0.06, "spin_orbit_coupling_included": true, "bare_ionisation_energy_eV": 4.42, "bare_electron_affinity_eV": 4.31}, "fit": "2 cells of InGaSb₂(112) on 10 of Tl₂O(0001), with [1-10] along [10-10], in 106.8 Å² and 200 atoms; the film is strained by −2.0% and −3.2% in the plane and +2.1% along its normal", "values": {"valence_offset_eV": 0.79, "conduction_offset_eV": -0.06, "work_of_separation_J_per_m2": 0.26, "shortest_distance_across_A": 3.65, "interface_dipole_eV": 0.09, "alignment": "between types I and II, as the two conduction edges are nearly level"}, "standard_errors": {"valence_offset_eV": 0.01, "conduction_offset_eV": 0.01, "interface_dipole_eV": 0.01, "shortest_distance_across_A": 0.02}, "definitions": {"valence_offset_eV": "The film's valence edge less the substrate's.", "conduction_offset_eV": "The film's conduction edge less the substrate's.", "work_of_separation_J_per_m2": "The energy to part the interface into two relaxed slabs, with the film still strained.", "shortest_distance_across_A": "The shortest distance between an atom of the substrate and one of the film.", "interface_dipole_eV": "How far joining raises the film's levels against the substrate's, from where a common vacuum level puts them.", "standard_errors": "Rough allowances for tied endings, a field in a slab, charge in r²SCAN's bands or a semimetal's gap on the k-mesh. They aren't statistical, and leave out the method's own error."}, "search": ["the learned potential PET-MAD, with D3's dispersion, relaxed 32 placings of 2 pairs of endings, and has a work of separation of 0.20 J/m² for this one", "Tl₂O ends, before relaxing and in one cell of its face, in Tl, O at 1.5 Å", "InGaSb₂ ends, before relaxing and in one cell of its face, in InGaSb₂, InGaSb₂ at 2.3 Å", "InGaSb₂'s indices are on its ordered cell's axes, and its (112) is the (110) face of its parent zincblende"], "other_endings": ["in the same DFT with Tl₂O ending in another arrangement of the same planes, which ranks 0.01 J/m² behind: valence offset +0.77 eV, conduction offset −0.08 eV, dipole +0.11 eV and work of separation 0.26 J/m², with a bare ionisation energy of 5.09 eV for Tl₂O and Sb–Tl nearest across (its joined cell's furthest atom, of Ga, moved 0.70 Å)", "another pair of endings ties with the first, in this ranking or in the potential's alone, so its values could have come first"], "bonding": "shortest distance across 3.65 Å (Sb–Tl, the film's atom first); contacts within 1.17 times their covalent radii and 0.7 Å of both atoms' shortest: none", "structure": {"cell_A": [[0.0, 6.084, 0.0], [-17.562, 0.0, 0.0], [0.0, 0.0, 60.48]], "symbols": "Tl O Tl Tl O Tl Tl O Tl Tl O Tl Tl O Tl Tl O Tl Tl O Tl Tl O Tl Tl O Tl Tl O Tl Tl O Tl Tl O Tl Tl O Tl Tl O Tl Tl O Tl Tl O Tl Tl O Tl Tl O Tl Tl O Tl Tl O Tl Tl O Tl Tl O Tl Tl O Tl Tl O Tl Tl O Tl Tl O Tl Tl O Tl Tl O Tl Tl O Tl Tl O Tl Tl O Tl Tl O Tl Tl O Tl Tl O Tl Tl O Tl Tl O Tl Tl O Tl Tl O Tl Tl O Tl Tl O Tl Sb In Ga Sb Sb In Ga Sb Sb In Ga Sb Sb In Ga Sb Sb In Ga Sb Sb In Ga Sb Sb In Ga Sb Sb In Ga Sb Sb In Ga Sb Sb In Ga Sb Sb In Ga Sb Sb In Ga Sb Sb In Ga Sb Sb In Ga Sb Sb In Ga Sb Sb In Ga Sb Sb In Ga Sb Sb In Ga Sb Sb In Ga Sb Sb In Ga Sb", "substrate_atoms": 120, "positions_from_the_learned_potential_A": [[-12.29, 1.01, 6.91], [-12.3, 3.04, 8.41], [-14.05, 2.03, 9.93], [-12.29, 3.04, 13.27], [-14.05, 2.03, 14.78], [-12.29, 1.01, 16.29], [-14.05, 0.0, 19.64], [-14.05, 2.03, 21.15], [-12.29, 1.01, 22.67], [-14.04, 2.0, 26.02], [-12.29, 1.05, 27.59], [-12.29, 3.1, 29.01], [-14.05, 4.05, 6.91], [-14.06, 6.08, 8.41], [-15.81, 5.07, 9.93], [-14.05, 6.08, 13.27], [-15.81, 5.07, 14.78], [-14.05, 4.06, 16.29], [-15.81, 3.04, 19.64], [-15.81, 5.07, 21.15], [-14.05, 4.06, 22.67], [-15.81, 5.07, 25.99], [-14.05, 4.04, 27.43], [-14.07, 6.08, 29.05], [-8.78, 1.01, 6.91], [-8.79, 3.04, 8.41], [-10.54, 2.03, 9.93], [-8.78, 3.04, 13.27], [-10.54, 2.03, 14.78], [-8.78, 1.01, 16.29], [-10.54, 0.0, 19.64], [-10.54, 2.03, 21.15], [-8.78, 1.01, 22.67], [-10.54, 2.01, 26.04], [-8.77, 1.03, 27.58], [-8.78, 3.11, 28.98], [-10.54, 4.05, 6.91], [-10.54, 6.08, 8.41], [-12.29, 5.07, 9.93], [-10.54, 6.08, 13.27], [-12.29, 5.07, 14.78], [-10.54, 4.06, 16.29], [-12.29, 3.04, 19.64], [-12.29, 5.07, 21.15], [-10.54, 4.06, 22.67], [-12.29, 5.1, 26.0], [-10.55, 4.07, 27.44], [-10.52, 0.01, 29.09], [-5.27, 1.01, 6.91], [-5.27, 3.04, 8.41], [-7.02, 2.03, 9.93], [-5.27, 3.04, 13.27], [-7.02, 2.03, 14.78], [-5.27, 1.01, 16.29], [-7.02, 0.0, 19.64], [-7.02, 2.03, 21.15], [-5.27, 1.01, 22.67], [-7.03, 1.99, 26.0], [-5.25, 1.03, 27.49], [-5.27, 3.04, 29.01], [-7.03, 4.05, 6.91], [-7.03, 6.08, 8.41], [-8.78, 5.07, 9.93], [-7.02, 6.08, 13.27], [-8.78, 5.07, 14.78], [-7.02, 4.06, 16.29], [-8.78, 3.04, 19.64], [-8.78, 5.07, 21.15], [-7.02, 4.06, 22.67], [-8.78, 5.1, 25.99], [-7.0, 4.01, 27.42], [-6.97, 6.06, 29.03], [-1.76, 1.01, 6.91], [-1.76, 3.04, 8.41], [-3.51, 2.03, 9.93], [-1.76, 3.04, 13.27], [-3.51, 2.03, 14.78], [-1.76, 1.01, 16.29], [-3.51, 0.0, 19.64], [-3.51, 2.03, 21.15], [-1.76, 1.01, 22.67], [-3.51, 2.01, 25.99], [-1.76, 1.07, 27.49], [-1.75, 3.05, 29.03], [-3.51, 4.05, 6.91], [-3.52, 6.08, 8.41], [-5.27, 5.07, 9.93], [-3.51, 6.08, 13.27], [-5.27, 5.07, 14.78], [-3.51, 4.06, 16.29], [-5.27, 3.04, 19.64], [-5.27, 5.07, 21.15], [-3.51, 4.06, 22.67], [-5.25, 5.06, 25.99], [-3.49, 3.98, 27.51], [-3.49, 6.07, 29.01], [-15.81, 1.01, 6.91], [-15.81, 3.04, 8.41], [-0.0, 2.03, 9.93], [-15.81, 3.04, 13.27], [-17.56, 2.03, 14.78], [-15.81, 1.01, 16.29], [-17.56, 0.0, 19.64], [-0.0, 2.03, 21.15], [-15.81, 1.01, 22.67], [-17.56, 2.01, 25.99], [-15.83, 1.02, 27.52], [-15.79, 3.07, 28.99], [-0.0, 4.05, 6.91], [-0.01, 6.08, 8.41], [-1.76, 5.07, 9.93], [-0.0, 6.08, 13.27], [-1.76, 5.07, 14.78], [-0.0, 4.06, 16.29], [-1.76, 3.04, 19.64], [-1.76, 5.07, 21.15], [-17.56, 4.06, 22.67], [-1.76, 5.06, 26.0], [-0.04, 3.99, 27.48], [-0.03, 6.06, 29.01], [-10.73, 4.49, 53.57], [-17.18, 5.71, 52.7], [-12.84, 5.69, 52.64], [-14.91, 4.27, 53.39], [-12.87, 1.6, 50.95], [-10.6, 3.23, 51.01], [-15.01, 3.15, 50.96], [-17.13, 1.6, 50.77], [-15.06, 4.6, 48.7], [-12.79, 0.1, 48.62], [-17.18, 0.06, 48.61], [-10.52, 4.6, 48.53], [-17.22, 1.56, 46.42], [-14.95, 3.14, 46.33], [-10.56, 3.11, 46.33], [-12.68, 1.56, 46.24], [-10.59, 4.6, 44.13], [-17.11, 0.1, 44.04], [-12.72, 0.06, 44.04], [-14.84, 4.6, 43.95], [-12.75, 1.56, 41.84], [-10.49, 3.14, 41.75], [-14.88, 3.11, 41.75], [-17.0, 1.56, 41.66], [-14.91, 4.6, 39.55], [-12.65, 0.1, 39.47], [-17.04, 0.06, 39.46], [-10.38, 4.6, 39.38], [-17.11, 1.52, 37.24], [-14.85, 3.12, 37.21], [-10.42, 3.1, 37.2], [-12.56, 1.57, 37.09], [-10.48, 4.63, 35.03], [-17.05, 0.15, 34.77], [-12.59, 0.12, 34.85], [-14.74, 4.67, 34.89], [-12.73, 1.25, 32.43], [-1.68, 2.68, 32.87], [-14.75, 2.7, 33.19], [-16.82, 1.45, 32.26], [-1.95, 4.49, 53.57], [-8.4, 5.71, 52.7], [-4.06, 5.69, 52.64], [-6.12, 4.27, 53.39], [-4.09, 1.6, 50.95], [-1.82, 3.23, 51.01], [-6.23, 3.15, 50.96], [-8.35, 1.6, 50.77], [-6.28, 4.6, 48.7], [-4.01, 0.1, 48.62], [-8.4, 0.06, 48.61], [-1.74, 4.6, 48.53], [-8.44, 1.56, 46.42], [-6.17, 3.14, 46.33], [-1.78, 3.11, 46.33], [-3.9, 1.56, 46.24], [-1.81, 4.6, 44.13], [-8.33, 0.1, 44.04], [-3.94, 0.06, 44.04], [-6.06, 4.6, 43.95], [-3.97, 1.56, 41.84], [-1.71, 3.14, 41.75], [-6.1, 3.11, 41.75], [-8.22, 1.56, 41.66], [-6.13, 4.6, 39.55], [-3.87, 0.1, 39.47], [-8.26, 0.06, 39.46], [-1.6, 4.6, 39.38], [-8.32, 1.52, 37.24], [-6.06, 3.12, 37.21], [-1.65, 3.11, 37.18], [-3.78, 1.56, 37.08], [-1.71, 4.56, 34.94], [-8.23, 0.18, 34.76], [-3.79, 0.09, 34.85], [-5.95, 4.65, 34.88], [-4.0, 1.2, 32.44], [-10.46, 2.71, 33.05], [-6.0, 2.7, 33.15], [-8.12, 1.49, 32.24]], "relaxed_positions_A": [[-12.29, 1.01, 6.91], [-12.3, 3.04, 8.41], [-14.05, 2.03, 9.93], [-12.29, 3.04, 13.27], [-14.05, 2.03, 14.78], [-12.29, 1.01, 16.29], [-14.05, 0.0, 19.64], [-14.05, 2.03, 21.15], [-12.29, 1.01, 22.67], [-14.04, 2.01, 26.02], [-12.29, 1.03, 27.6], [-12.29, 3.08, 29.03], [-14.05, 4.05, 6.91], [-14.06, 6.08, 8.41], [-15.81, 5.07, 9.93], [-14.05, 6.08, 13.27], [-15.81, 5.07, 14.78], [-14.05, 4.06, 16.29], [-15.81, 3.04, 19.64], [-15.81, 5.07, 21.15], [-14.05, 4.06, 22.67], [-15.8, 5.07, 26.0], [-14.04, 4.03, 27.47], [-14.08, 6.08, 29.05], [-8.78, 1.01, 6.91], [-8.79, 3.04, 8.41], [-10.54, 2.03, 9.93], [-8.78, 3.04, 13.27], [-10.54, 2.03, 14.78], [-8.78, 1.01, 16.29], [-10.54, 0.0, 19.64], [-10.54, 2.03, 21.15], [-8.78, 1.01, 22.67], [-10.54, 2.02, 26.04], [-8.77, 1.02, 27.58], [-8.77, 3.08, 28.98], [-10.54, 4.05, 6.91], [-10.54, 6.08, 8.41], [-12.29, 5.07, 9.93], [-10.54, 6.08, 13.27], [-12.29, 5.07, 14.78], [-10.54, 4.06, 16.29], [-12.29, 3.04, 19.64], [-12.29, 5.07, 21.15], [-10.54, 4.06, 22.67], [-12.29, 5.1, 26.02], [-10.55, 4.07, 27.49], [-10.52, 0.01, 29.09], [-5.27, 1.01, 6.91], [-5.27, 3.04, 8.41], [-7.02, 2.03, 9.93], [-5.27, 3.04, 13.27], [-7.02, 2.03, 14.78], [-5.27, 1.01, 16.29], [-7.02, 0.0, 19.64], [-7.02, 2.03, 21.15], [-5.27, 1.01, 22.67], [-7.02, 2.0, 26.0], [-5.25, 1.03, 27.51], [-5.27, 3.03, 29.02], [-7.03, 4.05, 6.91], [-7.03, 6.08, 8.41], [-8.78, 5.07, 9.93], [-7.02, 6.08, 13.27], [-8.78, 5.07, 14.78], [-7.02, 4.06, 16.29], [-8.78, 3.04, 19.64], [-8.78, 5.07, 21.15], [-7.02, 4.06, 22.67], [-8.78, 5.09, 26.0], [-7.0, 4.01, 27.46], [-6.98, 6.05, 29.02], [-1.76, 1.01, 6.91], [-1.76, 3.04, 8.41], [-3.51, 2.03, 9.93], [-1.76, 3.04, 13.27], [-3.51, 2.03, 14.78], [-1.76, 1.01, 16.29], [-3.51, 0.0, 19.64], [-3.51, 2.03, 21.15], [-1.76, 1.01, 22.67], [-3.51, 2.02, 25.99], [-1.75, 1.06, 27.48], [-1.75, 3.02, 29.02], [-3.51, 4.05, 6.91], [-3.52, 6.08, 8.41], [-5.27, 5.07, 9.93], [-3.51, 6.08, 13.27], [-5.27, 5.07, 14.78], [-3.51, 4.06, 16.29], [-5.27, 3.04, 19.64], [-5.27, 5.07, 21.15], [-3.51, 4.06, 22.67], [-5.26, 5.05, 25.99], [-3.5, 3.99, 27.52], [-3.49, 6.06, 28.99], [-15.81, 1.01, 6.91], [-15.81, 3.04, 8.41], [0.0, 2.03, 9.93], [-15.81, 3.04, 13.27], [-17.56, 2.03, 14.78], [-15.81, 1.01, 16.29], [-17.56, 0.0, 19.64], [0.0, 2.03, 21.15], [-15.81, 1.01, 22.67], [-17.56, 2.01, 25.99], [-15.83, 1.02, 27.53], [-15.79, 3.05, 29.0], [-0.0, 4.05, 6.91], [-0.01, 6.08, 8.41], [-1.76, 5.07, 9.93], [0.0, 6.08, 13.27], [-1.76, 5.07, 14.78], [0.0, 4.06, 16.29], [-1.76, 3.04, 19.64], [-1.76, 5.07, 21.15], [-17.56, 4.06, 22.67], [-1.76, 5.05, 25.99], [-0.02, 3.99, 27.5], [-0.03, 6.05, 28.99], [-10.72, 4.51, 53.58], [-17.17, 5.73, 52.71], [-12.84, 5.72, 52.65], [-14.9, 4.29, 53.4], [-12.86, 1.62, 50.96], [-10.6, 3.25, 51.02], [-15.0, 3.17, 50.97], [-17.12, 1.62, 50.78], [-15.05, 4.62, 48.71], [-12.78, 0.12, 48.62], [-17.17, 0.08, 48.62], [-10.52, 4.62, 48.53], [-17.21, 1.58, 46.42], [-14.94, 3.16, 46.34], [-10.55, 3.13, 46.33], [-12.68, 1.58, 46.25], [-10.59, 4.62, 44.14], [-17.1, 0.12, 44.05], [-12.71, 0.08, 44.05], [-14.84, 4.62, 43.96], [-12.75, 1.58, 41.85], [-10.48, 3.16, 41.76], [-14.87, 3.13, 41.76], [-17.0, 1.58, 41.67], [-14.91, 4.62, 39.56], [-12.64, 0.12, 39.47], [-17.03, 0.08, 39.47], [-10.37, 4.62, 39.38], [-17.11, 1.51, 37.22], [-14.86, 3.13, 37.22], [-10.41, 3.11, 37.21], [-12.56, 1.59, 37.1], [-10.49, 4.65, 35.04], [-17.05, 0.16, 34.74], [-12.59, 0.13, 34.87], [-14.73, 4.68, 34.9], [-12.72, 1.22, 32.43], [-1.69, 2.67, 32.91], [-14.75, 2.71, 33.19], [-16.83, 1.46, 32.24], [-1.94, 4.51, 53.58], [-8.39, 5.73, 52.71], [-4.05, 5.72, 52.65], [-6.12, 4.29, 53.4], [-4.08, 1.62, 50.96], [-1.81, 3.25, 51.02], [-6.22, 3.17, 50.97], [-8.34, 1.62, 50.78], [-6.27, 4.62, 48.71], [-4.0, 0.12, 48.62], [-8.39, 0.08, 48.62], [-1.73, 4.62, 48.53], [-8.43, 1.58, 46.42], [-6.16, 3.16, 46.34], [-1.77, 3.13, 46.33], [-3.89, 1.58, 46.25], [-1.8, 4.62, 44.14], [-8.32, 0.12, 44.05], [-3.93, 0.08, 44.05], [-6.05, 4.62, 43.96], [-3.96, 1.58, 41.85], [-1.7, 3.16, 41.76], [-6.09, 3.13, 41.76], [-8.21, 1.58, 41.67], [-6.12, 4.62, 39.56], [-3.86, 0.12, 39.47], [-8.25, 0.08, 39.47], [-1.59, 4.62, 39.38], [-8.32, 1.52, 37.23], [-6.07, 3.13, 37.22], [-1.64, 3.11, 37.2], [-3.77, 1.58, 37.09], [-1.71, 4.57, 34.96], [-8.23, 0.18, 34.74], [-3.8, 0.1, 34.86], [-5.95, 4.66, 34.88], [-3.99, 1.18, 32.43], [-10.47, 2.72, 33.05], [-6.0, 2.7, 33.15], [-8.13, 1.5, 32.22]], "largest_force_eV_per_A": 0.026}, "notes_on_the_results": {"warnings": ["r²SCAN inverts InGaSb₂'s bands, at least with spin–orbit coupling, so its shifts are those of its p and s levels at Γ, which were told apart once beforehand. Its edges are less sure for that."]}, "run_times": ["structure search with the learned potential PET-MAD and D3 (200 atoms): 317 s on 16 vCPUs (AMD EPYC).", "r²SCAN+rVV10 potentials and edges of a bulk crystal in our DFT code, 2 runs (4 to 6 atoms): 4 to 14 s each on 16 vCPUs (AMD EPYC, Intel Xeon).", "HSE06 band edges of a bulk crystal in our DFT code, 2 runs (4 to 6 atoms): 6 to 8 s each on 16 vCPUs (AMD EPYC).", "r²SCAN+rVV10 relaxation of a slab in our DFT code, 2 runs (200 atoms): 815 to 858 s each on 60 vCPUs (Intel Xeon).", "r²SCAN+rVV10 single point of a slab in our DFT code, 2 runs (200 atoms): 424 to 434 s each on 60 vCPUs (Intel Xeon).", "r²SCAN+rVV10 relaxation of a slab in our DFT code, 3 runs (80 to 120 atoms): 232 to 279 s each on 16 vCPUs (Intel Xeon).", "r²SCAN+rVV10 single point of a slab in our DFT code, 3 runs (80 to 120 atoms): 98 to 377 s each on 16 vCPUs (Intel Xeon)."]}